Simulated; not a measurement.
{"formula": "Y3Bi5O12", "space_group": "I-43m", "property": "elastic stiffness", "method": {"name": "r²SCAN, from the stresses under strains of about 1% with the atoms relaxed, at 0 K", "program": "dft", "known_error": "In our tests of r²SCAN on semiconductors and insulators without moments, the bulk modulus was typically 6% from the measured one (167 crystals), and the shear modulus 4%, mostly too high (57)."}, "notes": ["The constants are the independent ones, in Voigt's notation.", "The first three moduli are a polycrystal's, as Hill's means of Reuss's and Voigt's bounds, and they give the sound speeds and the Debye temperature. The hydrostatic bulk modulus is a single crystal's, in the limit of zero pressure. The minimum conductivity is Cahill's estimate of what vibrations alone would carry in the same solid fully disordered, at high temperature, and isn't the crystal's.", "An elastically stable crystal can still have unstable vibrations.", "The values leave out spin–orbit coupling.", "The remaining notes are on the crystal's structure and ground state.", "With spin–orbit coupling a gap in r²SCAN is usually too narrow, so it needn't be nearer the real one than the gap without."], "caution": "The crystal's structure or ground state is in some doubt; see the notes after the results.", "structure": {"cell": {"a": 10.988}, "sites": [["Y", "12d", 0.25, 0.5, 0], ["Bi", "8c", 0.2387, 0.2387, 0.2387], ["Bi", "12e", 0.282, 0, 0], ["O", "24g", 0.1052, 0.1052, 0.3976], ["O", "24g", 0.1379, 0.1379, 0.6541]], "relaxed_in": "r²SCAN", "starting_structure": "a guess, made by putting other elements into another crystal's structure, and relaxing or resizing it with learned potentials"}, "values": {"bulk_modulus_GPa": 69.6, "shear_modulus_GPa": 42.1, "young_modulus_GPa": 105, "poisson_ratio": 0.25, "elastically_stable": true, "elastic_constants_GPa": {"C11": 139, "C12": 34.8, "C44": 36.4}, "density_g_per_cm3": 7.53, "hydrostatic_bulk_modulus_GPa": 69.6, "bulk_modulus_bounds_GPa": [69.6, 69.6], "shear_modulus_bounds_GPa": [41.5, 42.8], "universal_anisotropy_index": 0.16, "bulk_over_shear_modulus": 1.65, "young_moduli_along_x_y_z_GPa": [125, 125, 125], "linear_compressibilities_along_x_y_z_per_TPa": [4.78, 4.78, 4.78], "longitudinal_sound_speed_km_per_s": 4.09, "transverse_sound_speed_km_per_s": 2.37, "mean_sound_speed_km_per_s": 2.63, "debye_temperature_K": 306, "minimum_lattice_thermal_conductivity_W_per_m_K": 0.75}, "ground_state": {"method": "r²SCAN", "program": "dft", "energy_above_hull_meV_per_atom": 0, "magnetic_order": "none"}, "notes_on_the_results": {"notes": ["The remaining notes are on the crystal's structure and ground state.", "The ground state's band edges weren't searched for again with spin–orbit coupling, so its gap with that may be too wide.", "Without spin–orbit coupling, a wide gap in r²SCAN of an oxide of Bi is typically within about 10% of the measured edge of absorption."]}, "run_times": {"this_property": ["r²SCAN relaxation in a fixed cell for the elastic constants, 3 runs (40 atoms, 3×3×3 k-mesh): from 25 s (4 steps) to 68 s (6 steps) on 16 vCPUs (AMD EPYC), summing to 2.6 min."]}}